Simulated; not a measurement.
{"formula": "Ba4PuS6", "space_group": "R-3c", "property": "effective masses", "method": {"name": "r²SCAN+rVV10 without spin–orbit coupling or phonons, as the bare bands' conductivity masses, averaged over each edge's carriers at 300 K", "program": "The DFT code and BoltzTraP2 26.3.1"}, "notes": ["A carrier's mass is the harmonic mean over directions.", "The distance to the next band is the least at one k-point, among the states within 0.1 eV of the edge.", "The moments are held in their order, which a real crystal may have lost at 300 K. Another order, even of nearly the same energy, can halve or double a heavy mass.", "Values are capped at 50 mₑ. A heavier mass is only rough, and the interpolation's noise can make it far too light.", "In reality an actinide's 5f bands are much changed by spin–orbit coupling and by correlation, which are left out, so the figures for any edge that is made of them are only a rough guide.", "Coordinates of k are in the reciprocal axes of the conventional cell.", "The remaining notes are on the crystal's structure and ground state.", "A partly filled 5f shell has several states in r²SCAN, and a calculation can end in one that is up to 0.1 eV per atom above the lowest, with another gap and another ranking of the magnetic orders.", "r²SCAN puts the filled 5f levels of plutonium too high and the empty ones too low, so the real gap may be much wider than r²SCAN's.", "r²SCAN+rVV10 can choose the wrong magnetic order, or give one to a crystal that really has none."], "caution": "Some of these results are doubtful; see the notes after them.", "structure": {"cell": {"a": 12.158, "c": 15.184}, "sites": [["Ba", "6a", 0, 0, 0.25], ["Ba", "18e", 0.3716, 0, 0.25], ["Pu", "6b", 0, 0, 0], ["S", "36f", 0.0267, 0.1914, 0.396]], "relaxed_in": "r²SCAN+rVV10", "starting_structure": "a guess, made by putting other elements into another crystal's structure, and relaxing or resizing it with learned potentials"}, "values": {"electron_mass_mₑ": "over 50", "electron_masses_by_direction_mₑ": {"in the ab plane": "over 50", "along c": "over 50"}, "electron_density_of_states_mass_mₑ": 19, "effective_density_of_conduction_states_at_300_K_per_cm3": 2.1e+21, "conduction_bottom_at": "zone-boundary point k = (0, 0.5, 1)", "distance_to_the_next_conduction_band_of_its_spin_eV": 0.25, "hole_mass_mₑ": 6.7, "hole_masses_by_direction_mₑ": {"in the ab plane": 7.5, "along c": 5.5}, "hole_density_of_states_mass_mₑ": 4.1, "effective_density_of_valence_states_at_300_K_per_cm3": 2.1e+20, "valence_top_at": "Γ", "distance_to_the_next_valence_band_of_its_spin_eV": 0.12}, "ground_state": {"method": "r²SCAN+rVV10", "program": "dft", "energy_above_hull_meV_per_atom": 0, "magnetic_order": "antiferromagnetic"}, "notes_on_the_results": {"notes": ["Electrons, whose edge lies at the zone-boundary point k = (0, 0.5, 1): 150 mₑ in the ab plane and 130 along c, with a harmonic mean of 140. Their density-of-states mass, with all bands and valleys, is 19.0 mₑ. At the edge's own wavevector, the next band of its spin lies 0.25 eV higher. Among the states within 0.1 eV of the edge, that vertical distance is no smaller.", "HSE06 puts the valence top at zone-boundary point k = (0, 0, 1.5), so the holes' masses may differ from these.", "The gap of these bands, 1.03 eV, is well under HSE06's, 2.24, so their edges may be other states than the real ones, or have other shapes.", "The remaining notes are on the crystal's structure and ground state.", "The ground state's moments on plutonium are the spins alone, without the orbital moments that spin–orbit coupling brings. The real moments on plutonium, and their order, may be quite different, or they may vanish.", "The spins lie 7.5 Å or more apart and hardly couple, so they would be paramagnetic at all but the lowest temperatures."], "on_the_method": {"known_error": "We have no test on magnets or on bands as narrow as its electrons' and holes', whose masses depend strongly on the functional, and whose real carriers often hop as small polarons."}}, "run_times": {"this_property": ["r²SCAN+rVV10 single point with band energies, 4 runs (22 atoms, 54 k-points, spin-polarised): from 1.7 min (bands at 20 k-points) to 14 min (bands at 320 k-points) on 16 vCPUs (Intel Xeon), summing to 30 min.", "BoltzTraP2, band interpolation and Boltzmann transport (22 atoms, 16 bands, 145 irreducible k-points): 3 s on 4 vCPUs (AMD EPYC).", "Together these used 8.1 vCPU-hours."]}}